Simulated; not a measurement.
{"series": "Competing phases: a (001) superlattice of perovskite CaTiO₃ and another oxide, with 1 and 1 planes of cations in turn, stress-free", "what_changes": "that oxide", "about": "These values are gathered from the members' own records, and the series may have further members that aren't given here. A pair of members is compared in the methods that have both. The methods disagree on it if two put it in opposite orders, each by more than any stated margin, and it's otherwise too close to tell if one is within that margin. Signs are counted likewise. A percentage is null where the mean size is within the margin. Agreement between methods doesn't show that they're right.", "quantities": [{"quantity": "its energy over the compounds into which it could split, in meV per formula unit", "methods_and_checks": ["DFT in VASP at 0 K, in small ordered cells, from structures that the learned potential PET-MAD proposed. Each functional has its own relaxations, but for HSE06, which is on the r²SCAN+rVV10 structures. For such cells it has no check against measurements."], "members": [{"member": "CaHfO₃", "r²SCAN+rVV10": 64.1, "PBEsol": 61.0, "LDA": 67.8, "HSE06": 65.9}, {"member": "CaZrO₃", "r²SCAN+rVV10": 77.2, "PBEsol": 68.5, "LDA": 76.8, "HSE06": 74.5}], "agreement": {"margin": 1.5, "all methods": {"on_each_member's_sign": {"agree": 2, "disagree": 0}, "on_each_pair's_order": {"agree": 1, "disagree": 0}}, "PBEsol against r²SCAN+rVV10": {"on_each_member's_sign": {"agree": 2, "disagree": 0}, "on_each_pair's_order": {"agree": 1, "disagree": 0}, "mean_difference": -5.9, "mean_absolute_difference_as_percent_of_the_mean_size": 8.4, "mean_absolute_difference_in_changes_between_members_as_percent_of_their_mean_size": 42.7}, "LDA against r²SCAN+rVV10": {"on_each_member's_sign": {"agree": 2, "disagree": 0}, "on_each_pair's_order": {"agree": 1, "disagree": 0}, "mean_difference": 1.65, "mean_absolute_difference_as_percent_of_the_mean_size": 2.9, "mean_absolute_difference_in_changes_between_members_as_percent_of_their_mean_size": 31.3}, "HSE06 against r²SCAN+rVV10": {"on_each_member's_sign": {"agree": 2, "disagree": 0}, "on_each_pair's_order": {"agree": 1, "disagree": 0}, "mean_difference": -0.45, "mean_absolute_difference_as_percent_of_the_mean_size": 3.2, "mean_absolute_difference_in_changes_between_members_as_percent_of_their_mean_size": 34.4}}}]}